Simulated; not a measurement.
{"series": "Thermal ALD from Mo((CH3)3CN)2(N(CH3)2)2 and O3", "what_changes": "the film or its face", "about": "These values are gathered from the members' own records, and the series may have further members that aren't given here. A pair of members is compared in the methods that have both. The methods disagree on it if two put it in opposite orders, each by more than any stated margin, and it's otherwise too close to tell if one is within that margin. Signs are counted likewise. A percentage is null where the mean size is within the margin. Agreement between methods doesn't show that they're right.", "quantities": [{"quantity": "the lowest temperature at which the film grows, limited or not, in K", "methods_and_checks": ["Our own mean-field simulations of thermal ALD on one face of the film, every 25 °C from 50 to 650 °C, with rate constants from plane-wave DFT: rev-vdW-DF2's structures and vibrations, and each functional's single points. Doses are 10 Pa of the precursor for 2 s and 100 Pa of each co-reactant for 10 s. optB88-vdW is close kin to rev-vdW-DF2, and RPBE has no dispersion, which can give a molecule a false barrier to landing. The model has only the film's own surface and buries free carbon only where a quantity says so, so it can miss the decomposition that ends a real window. It assumes that by-products never return, so that an uphill cycle can run, that a dose of Si or B limits itself, and that just one layer of a compound film can react in a cycle, and mixes freely. It also assumes that H and a co-reactant's own species don't crowd the precursor's, though in DFT's layers they do. Many windows rest on that, so a note gives rev-vdW-DF2's value with shared crowding where it differs. Each cycle has its own list of steps, whose choice can change a carbon-bearing precursor's growth hundreds of times, and decide whether there is any. A full layer can jam, since a step's products need their whole size in it, which can give a false lack of growth. Growth can be very sensitive to those sizes: making one residue 7% smaller cut one cycle's a hundredfold, and giving fragments that differ only in H their own sizes, in place of one, moved some onsets by over 200 K, in several functionals alike. Growth counts as the film's where it's near its composition, the precursor doesn't go on depositing with its residues, and no one foreign solid stays favoured, with over one atom a nm² of its foreign elements on the face, through all the doses (in unlimited growth, the precursor's) of the last cycle, or of most of the last ones where they swing. One usually is after some dose, so a real film may be impure. Growth doesn't count as self-limited where a longer dose of the precursor, or of a co-reactant with Al or Zn, was found to raise the deposit steeply, to several layers. All four functionals put every checked deposition from a halide, a carbonyl or RuO4 too far uphill, by about half of its enthalpy's mean size, so a lack of growth, or etching, may be false even where they agree. This model missed our pass mark against published processes (70% of each outcome right, and temperatures within 50 K, better than guessing their median and 75% in order). So did an earlier version, whose cases guided its changes. It ran at its own doses, on flat faces, and is fitted to no case, but wasn't built blind to any. Growth counted, self-limited or not, at any temperature that the paper tried, unless one foreign solid stayed favoured. The figures are rev-vdW-DF2's. Its new cases are too few for a pass. Of 6 processes that grew the metal, it grew it in 3, but all of those are just old cases with one more dose. In 6 that grew an oxide or a nitride, it grew no metal, but nothing else either. For 7 precursors, its temperatures of decomposition were a mean 219 K from the published ones (42% of the absolute temperature; +162 K with its sign), or 120 K (23%; +40 K) if their carbon can become graphite, against 85 K for guessing their median. Many of the published ones are only upper bounds, and one is disputed. On the old cases, which are no test of the changes, it grew the metal in 19 of the 24 that did (RPBE in 4, and rev-vdW-DF2 in 2 if every adsorbate crowds every other), and wrongly in 3 of the 11 that didn't. It was off by 78 K (16%; +58 K) in 18 lowest reported temperatures of growth, against 47 K for guessing, and by 267 K (50%; +255 K) in 8 of decomposition, or 126 K (24%; +37 K) with graphite, against 86 K. Temperatures outside 50 to 650 °C count as those ends, and without graphite 9 of the 15 precursors didn't decompose below 650 °C. Most of the processes that grew the metal burn the ligands of Ru, Rh or Ir, and none confirms the model's growth from a chloride, or of a silicide or an aluminide. The model also missed our pass mark on published processes for Co, Cu, Ni, Pt, W and four nitrides, with no silicide or aluminide among them. They were listed beforehand, but the model was then changed after runs on closely related cycles, and a few weren't calculated. In rev-vdW-DF2 it grew the metal in 13 of 15 that did (7 if every adsorbate crowds every other, and 4 in RPBE), though two of those were only a Cu precursor's own decomposition. The count stayed at 13 until more of nitrogen's steps were added, which made it 14, but that came after these results had been seen, so the gain is no test. It grew the metal in just 2 of 12 more that had been set aside as poorer tests. It grew a conducting nitride in 2 of 10 that did, and only from 450 °C. Of 28 that gave an oxide, another nitride or nothing, it wrongly grew the conductor in 11 (4 with that crowding), and nothing in 14. With O₂ or O₃ as the only co-reactant, all 12 processes of Co, Cu, Ni and W really gave oxides, but it gave the metal in 7. It was off by a mean 122 K (23% of the absolute temperature; +89 K with its sign) in 11 lowest reported temperatures of growth, most of all on the nitrides, against 79 K for guessing their median. In 11 temperatures of decomposition, many only bounds and none on Cu or Ni, it was off by 264 K (51%; +264 K), or 135 K (26%; +84 K) with graphite, against 66 K. Those figures count as 650 °C the 2 that didn't grow below that, and the 7 that didn't decompose (1 with graphite)."], "members": [{"member": "Mo(110)", "note": "None up to 923 K in RPBE. With shared crowding, none. At 500 °C rev-vdW-DF2 favours solid MoC after Mo((CH3)3CN)2(N(CH3)2)2, by 0.28 eV an atom; and MoO2 after O3, by 1.58 eV an atom. The model keeps such atoms on top, for another dose to remove, so a real film may be less pure, or that solid. With O2 or O3 alone, all 12 checked published processes of Co, Cu, Ni and W gave oxides, which can't grow in these cycles, so the growth of metallic Mo is probably false. The precursor's carbon has no sink in the model's main runs, so any that stays shuts the face, and limits the growth by assumption. A lack of deposition by the precursor alone, or a window's upper end, is therefore no sign that it's stable. In the other limit, if its carbon can also become graphite with no barrier, which may be too easy, the precursor alone first goes on depositing at 550 °C in rev-vdW-DF2. Only bare C atoms and chains become graphite, so any other fragments can jam the face, and delay that by over 100 K. Near or below the simulated amounts of O*, DFT's layers rebuild the face or react, so their saturation is unsure, and a real face may go on reacting.", "rev-vdW-DF2": 773.0, "r²SCAN+rVV10": 873.0, "optB88-vdW": 748.0}, {"member": "Mo(111)", "note": "None up to 923 K in RPBE. With shared crowding, none. At 425 °C rev-vdW-DF2 favours solid MoC after Mo((CH3)3CN)2(N(CH3)2)2, by 0.26 eV an atom; and MoO2 after O3, by 1.50 eV an atom. The model keeps such atoms on top, for another dose to remove, so a real film may be less pure, or that solid. With O2 or O3 alone, all 12 checked published processes of Co, Cu, Ni and W gave oxides, which can't grow in these cycles, so the growth of metallic Mo is probably false. The precursor's carbon has no sink in the model's main runs, so any that stays shuts the face, and limits the growth by assumption. A lack of deposition by the precursor alone, or a window's upper end, is therefore no sign that it's stable. In the other limit, if its carbon can also become graphite with no barrier, which may be too easy, the precursor alone first goes on depositing at 225 °C in rev-vdW-DF2. Only bare C atoms and chains become graphite, so any other fragments can jam the face, and delay that by over 100 K. MoO3 leaves as fast as its vapour pressure in the model allows at 625 to 650 °C in rev-vdW-DF2; 350 °C in RPBE. That rate is an upper bound, and the pressure can be several powers of ten off, so any etching, onset or end of growth there is unsure. Up to 400 °C the film is etched as MoO3 in only some functionals (350 °C in RPBE), so that may be their error. At 350 °C that gas's vapour pressure is about 1e-16 Pa in rev-vdW-DF2, 1e-20 Pa in r²SCAN+rVV10, 1e-17 Pa in optB88-vdW and 1e-5 Pa in RPBE. Near or below the simulated amounts of O*, DFT's layers rebuild the face or react, so their saturation is unsure, and a real face may go on reacting.", "rev-vdW-DF2": 698.0, "r²SCAN+rVV10": 748.0, "optB88-vdW": 698.0}, {"member": "Mo(321)", "note": "None up to 923 K in RPBE. With shared crowding, none. At 400 °C rev-vdW-DF2 favours solid MoC after Mo((CH3)3CN)2(N(CH3)2)2, by 0.27 eV an atom; and MoO2 after O3, by 1.66 eV an atom. The model keeps such atoms on top, for another dose to remove, so a real film may be less pure, or that solid. With O2 or O3 alone, all 12 checked published processes of Co, Cu, Ni and W gave oxides, which can't grow in these cycles, so the growth of metallic Mo is probably false. In the model all sites are alike, and each fragment and top has the best place that was found, so on this face every site can act as the step's edge, and the terraces have no paths of their own. The precursor's carbon has no sink in the model's main runs, so any that stays shuts the face, and limits the growth by assumption. A lack of deposition by the precursor alone, or a window's upper end, is therefore no sign that it's stable. In the other limit, if its carbon can also become graphite with no barrier, which may be too easy, the precursor alone first goes on depositing at 325 °C in rev-vdW-DF2. Only bare C atoms and chains become graphite, so any other fragments can jam the face, and delay that by over 100 K. Near or below the simulated amounts of C* and O*, DFT's layers rebuild the face or react, so their saturation is unsure, and a real face may go on reacting.", "rev-vdW-DF2": 648.0, "r²SCAN+rVV10": 673.0, "optB88-vdW": 648.0}], "agreement": {"margin": 25.0, "all methods": {"on_each_member's_sign": {"agree": 3, "disagree": 0}, "on_each_pair's_order": {"agree": 3, "disagree": 0}}, "r²SCAN+rVV10 against rev-vdW-DF2": {"on_each_member's_sign": {"agree": 3, "disagree": 0}, "on_each_pair's_order": {"agree": 3, "disagree": 0}, "mean_difference": 58.3, "mean_absolute_difference_as_percent_of_the_mean_size": 8.3, "mean_absolute_difference_in_changes_between_members_as_percent_of_their_mean_size": 60.0}, "optB88-vdW against rev-vdW-DF2": {"on_each_member's_sign": {"agree": 3, "disagree": 0}, "on_each_pair's_order": {"agree": 3, "disagree": 0}, "mean_difference": -8.33, "mean_absolute_difference_as_percent_of_the_mean_size": 1.2, "mean_absolute_difference_in_changes_between_members_as_percent_of_their_mean_size": 20.0}}}, {"quantity": "the lowest temperature at which one dose of the precursor by itself leaves a C atom a nm² in broken ligands, in K", "methods_and_checks": ["Our own mean-field simulations of thermal ALD on one face of the film, every 25 °C from 50 to 650 °C, with rate constants from plane-wave DFT: rev-vdW-DF2's structures and vibrations, and each functional's single points. Doses are 10 Pa of the precursor for 2 s and 100 Pa of each co-reactant for 10 s. optB88-vdW is close kin to rev-vdW-DF2, and RPBE has no dispersion, which can give a molecule a false barrier to landing. The model has only the film's own surface and buries free carbon only where a quantity says so, so it can miss the decomposition that ends a real window. It assumes that by-products never return, so that an uphill cycle can run, that a dose of Si or B limits itself, and that just one layer of a compound film can react in a cycle, and mixes freely. It also assumes that H and a co-reactant's own species don't crowd the precursor's, though in DFT's layers they do. Many windows rest on that, so a note gives rev-vdW-DF2's value with shared crowding where it differs. Each cycle has its own list of steps, whose choice can change a carbon-bearing precursor's growth hundreds of times, and decide whether there is any. A full layer can jam, since a step's products need their whole size in it, which can give a false lack of growth. Growth can be very sensitive to those sizes: making one residue 7% smaller cut one cycle's a hundredfold, and giving fragments that differ only in H their own sizes, in place of one, moved some onsets by over 200 K, in several functionals alike. Growth counts as the film's where it's near its composition, the precursor doesn't go on depositing with its residues, and no one foreign solid stays favoured, with over one atom a nm² of its foreign elements on the face, through all the doses (in unlimited growth, the precursor's) of the last cycle, or of most of the last ones where they swing. One usually is after some dose, so a real film may be impure. Growth doesn't count as self-limited where a longer dose of the precursor, or of a co-reactant with Al or Zn, was found to raise the deposit steeply, to several layers. All four functionals put every checked deposition from a halide, a carbonyl or RuO4 too far uphill, by about half of its enthalpy's mean size, so a lack of growth, or etching, may be false even where they agree. This model missed our pass mark against published processes (70% of each outcome right, and temperatures within 50 K, better than guessing their median and 75% in order). So did an earlier version, whose cases guided its changes. It ran at its own doses, on flat faces, and is fitted to no case, but wasn't built blind to any. Growth counted, self-limited or not, at any temperature that the paper tried, unless one foreign solid stayed favoured. The figures are rev-vdW-DF2's. Its new cases are too few for a pass. Of 6 processes that grew the metal, it grew it in 3, but all of those are just old cases with one more dose. In 6 that grew an oxide or a nitride, it grew no metal, but nothing else either. For 7 precursors, its temperatures of decomposition were a mean 219 K from the published ones (42% of the absolute temperature; +162 K with its sign), or 120 K (23%; +40 K) if their carbon can become graphite, against 85 K for guessing their median. Many of the published ones are only upper bounds, and one is disputed. On the old cases, which are no test of the changes, it grew the metal in 19 of the 24 that did (RPBE in 4, and rev-vdW-DF2 in 2 if every adsorbate crowds every other), and wrongly in 3 of the 11 that didn't. It was off by 78 K (16%; +58 K) in 18 lowest reported temperatures of growth, against 47 K for guessing, and by 267 K (50%; +255 K) in 8 of decomposition, or 126 K (24%; +37 K) with graphite, against 86 K. Temperatures outside 50 to 650 °C count as those ends, and without graphite 9 of the 15 precursors didn't decompose below 650 °C. Most of the processes that grew the metal burn the ligands of Ru, Rh or Ir, and none confirms the model's growth from a chloride, or of a silicide or an aluminide. The model also missed our pass mark on published processes for Co, Cu, Ni, Pt, W and four nitrides, with no silicide or aluminide among them. They were listed beforehand, but the model was then changed after runs on closely related cycles, and a few weren't calculated. In rev-vdW-DF2 it grew the metal in 13 of 15 that did (7 if every adsorbate crowds every other, and 4 in RPBE), though two of those were only a Cu precursor's own decomposition. The count stayed at 13 until more of nitrogen's steps were added, which made it 14, but that came after these results had been seen, so the gain is no test. It grew the metal in just 2 of 12 more that had been set aside as poorer tests. It grew a conducting nitride in 2 of 10 that did, and only from 450 °C. Of 28 that gave an oxide, another nitride or nothing, it wrongly grew the conductor in 11 (4 with that crowding), and nothing in 14. With O₂ or O₃ as the only co-reactant, all 12 processes of Co, Cu, Ni and W really gave oxides, but it gave the metal in 7. It was off by a mean 122 K (23% of the absolute temperature; +89 K with its sign) in 11 lowest reported temperatures of growth, most of all on the nitrides, against 79 K for guessing their median. In 11 temperatures of decomposition, many only bounds and none on Cu or Ni, it was off by 264 K (51%; +264 K), or 135 K (26%; +84 K) with graphite, against 66 K. Those figures count as 650 °C the 2 that didn't grow below that, and the 7 that didn't decompose (1 with graphite)."], "members": [{"member": "Mo(110)", "note": "None up to 923 K in RPBE. Perhaps lower in rev-vdW-DF2, r²SCAN+rVV10 and optB88-vdW. The precursor's carbon has no sink in the model's main runs, so any that stays shuts the face, and limits the growth by assumption. A lack of deposition by the precursor alone, or a window's upper end, is therefore no sign that it's stable. In the other limit, if its carbon can also become graphite with no barrier, which may be too easy, the precursor alone first goes on depositing at 550 °C in rev-vdW-DF2. Only bare C atoms and chains become graphite, so any other fragments can jam the face, and delay that by over 100 K.", "rev-vdW-DF2": 323.0, "r²SCAN+rVV10": 323.0, "optB88-vdW": 323.0}, {"member": "Mo(111)", "note": "None up to 923 K in RPBE. Perhaps lower in rev-vdW-DF2, r²SCAN+rVV10 and optB88-vdW. The precursor's carbon has no sink in the model's main runs, so any that stays shuts the face, and limits the growth by assumption. A lack of deposition by the precursor alone, or a window's upper end, is therefore no sign that it's stable. In the other limit, if its carbon can also become graphite with no barrier, which may be too easy, the precursor alone first goes on depositing at 225 °C in rev-vdW-DF2. Only bare C atoms and chains become graphite, so any other fragments can jam the face, and delay that by over 100 K.", "rev-vdW-DF2": 323.0, "r²SCAN+rVV10": 323.0, "optB88-vdW": 323.0}, {"member": "Mo(321)", "note": "Perhaps lower in rev-vdW-DF2, r²SCAN+rVV10, optB88-vdW and RPBE. In the model all sites are alike, and each fragment and top has the best place that was found, so on this face every site can act as the step's edge, and the terraces have no paths of their own. The precursor's carbon has no sink in the model's main runs, so any that stays shuts the face, and limits the growth by assumption. A lack of deposition by the precursor alone, or a window's upper end, is therefore no sign that it's stable. In the other limit, if its carbon can also become graphite with no barrier, which may be too easy, the precursor alone first goes on depositing at 325 °C in rev-vdW-DF2. Only bare C atoms and chains become graphite, so any other fragments can jam the face, and delay that by over 100 K. Near or below the simulated amounts of C*, DFT's layers rebuild the face or react, so their saturation is unsure, and a real face may go on reacting.", "rev-vdW-DF2": 323.0, "r²SCAN+rVV10": 323.0, "optB88-vdW": 323.0, "RPBE": 323.0}], "agreement": {"margin": 25.0, "all methods but RPBE": {"on_each_member's_sign": {"agree": 3, "disagree": 0}, "on_each_pair's_order": {"agree": 0, "disagree": 0, "too_close_to_tell": 3}}, "all methods": {"on_each_member's_sign": {"agree": 3, "disagree": 0}, "on_each_pair's_order": {"agree": 0, "disagree": 0, "too_close_to_tell": 3}}, "r²SCAN+rVV10 against rev-vdW-DF2": {"on_each_member's_sign": {"agree": 3, "disagree": 0}, "on_each_pair's_order": {"agree": 0, "disagree": 0, "too_close_to_tell": 3}, "mean_difference": 0.0, "mean_absolute_difference_as_percent_of_the_mean_size": 0.0, "mean_absolute_difference_in_changes_between_members_as_percent_of_their_mean_size": null}, "optB88-vdW against rev-vdW-DF2": {"on_each_member's_sign": {"agree": 3, "disagree": 0}, "on_each_pair's_order": {"agree": 0, "disagree": 0, "too_close_to_tell": 3}, "mean_difference": 0.0, "mean_absolute_difference_as_percent_of_the_mean_size": 0.0, "mean_absolute_difference_in_changes_between_members_as_percent_of_their_mean_size": null}}}, {"quantity": "the lowest temperature at which the precursor by itself goes on depositing if its carbon can also become graphite with no barrier, in K", "methods_and_checks": ["Our own mean-field simulations of thermal ALD on one face of the film, every 25 °C from 50 to 650 °C, with rate constants from plane-wave DFT: rev-vdW-DF2's structures and vibrations, and each functional's single points. Doses are 10 Pa of the precursor for 2 s and 100 Pa of each co-reactant for 10 s. optB88-vdW is close kin to rev-vdW-DF2, and RPBE has no dispersion, which can give a molecule a false barrier to landing. The model has only the film's own surface and buries free carbon only where a quantity says so, so it can miss the decomposition that ends a real window. It assumes that by-products never return, so that an uphill cycle can run, that a dose of Si or B limits itself, and that just one layer of a compound film can react in a cycle, and mixes freely. It also assumes that H and a co-reactant's own species don't crowd the precursor's, though in DFT's layers they do. Many windows rest on that, so a note gives rev-vdW-DF2's value with shared crowding where it differs. Each cycle has its own list of steps, whose choice can change a carbon-bearing precursor's growth hundreds of times, and decide whether there is any. A full layer can jam, since a step's products need their whole size in it, which can give a false lack of growth. Growth can be very sensitive to those sizes: making one residue 7% smaller cut one cycle's a hundredfold, and giving fragments that differ only in H their own sizes, in place of one, moved some onsets by over 200 K, in several functionals alike. Growth counts as the film's where it's near its composition, the precursor doesn't go on depositing with its residues, and no one foreign solid stays favoured, with over one atom a nm² of its foreign elements on the face, through all the doses (in unlimited growth, the precursor's) of the last cycle, or of most of the last ones where they swing. One usually is after some dose, so a real film may be impure. Growth doesn't count as self-limited where a longer dose of the precursor, or of a co-reactant with Al or Zn, was found to raise the deposit steeply, to several layers. All four functionals put every checked deposition from a halide, a carbonyl or RuO4 too far uphill, by about half of its enthalpy's mean size, so a lack of growth, or etching, may be false even where they agree. This model missed our pass mark against published processes (70% of each outcome right, and temperatures within 50 K, better than guessing their median and 75% in order). So did an earlier version, whose cases guided its changes. It ran at its own doses, on flat faces, and is fitted to no case, but wasn't built blind to any. Growth counted, self-limited or not, at any temperature that the paper tried, unless one foreign solid stayed favoured. The figures are rev-vdW-DF2's. Its new cases are too few for a pass. Of 6 processes that grew the metal, it grew it in 3, but all of those are just old cases with one more dose. In 6 that grew an oxide or a nitride, it grew no metal, but nothing else either. For 7 precursors, its temperatures of decomposition were a mean 219 K from the published ones (42% of the absolute temperature; +162 K with its sign), or 120 K (23%; +40 K) if their carbon can become graphite, against 85 K for guessing their median. Many of the published ones are only upper bounds, and one is disputed. On the old cases, which are no test of the changes, it grew the metal in 19 of the 24 that did (RPBE in 4, and rev-vdW-DF2 in 2 if every adsorbate crowds every other), and wrongly in 3 of the 11 that didn't. It was off by 78 K (16%; +58 K) in 18 lowest reported temperatures of growth, against 47 K for guessing, and by 267 K (50%; +255 K) in 8 of decomposition, or 126 K (24%; +37 K) with graphite, against 86 K. Temperatures outside 50 to 650 °C count as those ends, and without graphite 9 of the 15 precursors didn't decompose below 650 °C. Most of the processes that grew the metal burn the ligands of Ru, Rh or Ir, and none confirms the model's growth from a chloride, or of a silicide or an aluminide. The model also missed our pass mark on published processes for Co, Cu, Ni, Pt, W and four nitrides, with no silicide or aluminide among them. They were listed beforehand, but the model was then changed after runs on closely related cycles, and a few weren't calculated. In rev-vdW-DF2 it grew the metal in 13 of 15 that did (7 if every adsorbate crowds every other, and 4 in RPBE), though two of those were only a Cu precursor's own decomposition. The count stayed at 13 until more of nitrogen's steps were added, which made it 14, but that came after these results had been seen, so the gain is no test. It grew the metal in just 2 of 12 more that had been set aside as poorer tests. It grew a conducting nitride in 2 of 10 that did, and only from 450 °C. Of 28 that gave an oxide, another nitride or nothing, it wrongly grew the conductor in 11 (4 with that crowding), and nothing in 14. With O₂ or O₃ as the only co-reactant, all 12 processes of Co, Cu, Ni and W really gave oxides, but it gave the metal in 7. It was off by a mean 122 K (23% of the absolute temperature; +89 K with its sign) in 11 lowest reported temperatures of growth, most of all on the nitrides, against 79 K for guessing their median. In 11 temperatures of decomposition, many only bounds and none on Cu or Ni, it was off by 264 K (51%; +264 K), or 135 K (26%; +84 K) with graphite, against 66 K. Those figures count as 650 °C the 2 that didn't grow below that, and the 7 that didn't decompose (1 with graphite)."], "members": [{"member": "Mo(110)", "note": "No temperature can be given in RPBE. The precursor's carbon has no sink in the model's main runs, so any that stays shuts the face, and limits the growth by assumption. A lack of deposition by the precursor alone, or a window's upper end, is therefore no sign that it's stable. In the other limit, if its carbon can also become graphite with no barrier, which may be too easy, the precursor alone first goes on depositing at 550 °C in rev-vdW-DF2. Only bare C atoms and chains become graphite, so any other fragments can jam the face, and delay that by over 100 K.", "rev-vdW-DF2": 823.0, "r²SCAN+rVV10": 873.0, "optB88-vdW": 823.0}, {"member": "Mo(111)", "note": "No temperature can be given in RPBE. The precursor's carbon has no sink in the model's main runs, so any that stays shuts the face, and limits the growth by assumption. A lack of deposition by the precursor alone, or a window's upper end, is therefore no sign that it's stable. In the other limit, if its carbon can also become graphite with no barrier, which may be too easy, the precursor alone first goes on depositing at 225 °C in rev-vdW-DF2. Only bare C atoms and chains become graphite, so any other fragments can jam the face, and delay that by over 100 K.", "rev-vdW-DF2": 498.0, "r²SCAN+rVV10": 523.0, "optB88-vdW": 523.0}, {"member": "Mo(321)", "note": "No temperature can be given in RPBE. With shared crowding, 573 K. In the model all sites are alike, and each fragment and top has the best place that was found, so on this face every site can act as the step's edge, and the terraces have no paths of their own. The precursor's carbon has no sink in the model's main runs, so any that stays shuts the face, and limits the growth by assumption. A lack of deposition by the precursor alone, or a window's upper end, is therefore no sign that it's stable. In the other limit, if its carbon can also become graphite with no barrier, which may be too easy, the precursor alone first goes on depositing at 325 °C in rev-vdW-DF2. Only bare C atoms and chains become graphite, so any other fragments can jam the face, and delay that by over 100 K. Near or below the simulated amounts of C*, DFT's layers rebuild the face or react, so their saturation is unsure, and a real face may go on reacting.", "rev-vdW-DF2": 598.0, "r²SCAN+rVV10": 598.0, "optB88-vdW": 598.0}], "agreement": {"margin": 25.0, "all methods": {"on_each_member's_sign": {"agree": 3, "disagree": 0}, "on_each_pair's_order": {"agree": 3, "disagree": 0}}, "r²SCAN+rVV10 against rev-vdW-DF2": {"on_each_member's_sign": {"agree": 3, "disagree": 0}, "on_each_pair's_order": {"agree": 3, "disagree": 0}, "mean_difference": 25.0, "mean_absolute_difference_as_percent_of_the_mean_size": 3.9, "mean_absolute_difference_in_changes_between_members_as_percent_of_their_mean_size": 15.4}, "optB88-vdW against rev-vdW-DF2": {"on_each_member's_sign": {"agree": 3, "disagree": 0}, "on_each_pair's_order": {"agree": 3, "disagree": 0}, "mean_difference": 8.33, "mean_absolute_difference_as_percent_of_the_mean_size": 1.3, "mean_absolute_difference_in_changes_between_members_as_percent_of_their_mean_size": 7.7}}}, {"quantity": "the width of the film's window of self-limited growth up to 400 °C, in K (25 for each temperature in it)", "methods_and_checks": ["Our own mean-field simulations of thermal ALD on one face of the film, every 25 °C from 50 to 650 °C, with rate constants from plane-wave DFT: rev-vdW-DF2's structures and vibrations, and each functional's single points. Doses are 10 Pa of the precursor for 2 s and 100 Pa of each co-reactant for 10 s. optB88-vdW is close kin to rev-vdW-DF2, and RPBE has no dispersion, which can give a molecule a false barrier to landing. The model has only the film's own surface and buries free carbon only where a quantity says so, so it can miss the decomposition that ends a real window. It assumes that by-products never return, so that an uphill cycle can run, that a dose of Si or B limits itself, and that just one layer of a compound film can react in a cycle, and mixes freely. It also assumes that H and a co-reactant's own species don't crowd the precursor's, though in DFT's layers they do. Many windows rest on that, so a note gives rev-vdW-DF2's value with shared crowding where it differs. Each cycle has its own list of steps, whose choice can change a carbon-bearing precursor's growth hundreds of times, and decide whether there is any. A full layer can jam, since a step's products need their whole size in it, which can give a false lack of growth. Growth can be very sensitive to those sizes: making one residue 7% smaller cut one cycle's a hundredfold, and giving fragments that differ only in H their own sizes, in place of one, moved some onsets by over 200 K, in several functionals alike. Growth counts as the film's where it's near its composition, the precursor doesn't go on depositing with its residues, and no one foreign solid stays favoured, with over one atom a nm² of its foreign elements on the face, through all the doses (in unlimited growth, the precursor's) of the last cycle, or of most of the last ones where they swing. One usually is after some dose, so a real film may be impure. Growth doesn't count as self-limited where a longer dose of the precursor, or of a co-reactant with Al or Zn, was found to raise the deposit steeply, to several layers. All four functionals put every checked deposition from a halide, a carbonyl or RuO4 too far uphill, by about half of its enthalpy's mean size, so a lack of growth, or etching, may be false even where they agree. This model missed our pass mark against published processes (70% of each outcome right, and temperatures within 50 K, better than guessing their median and 75% in order). So did an earlier version, whose cases guided its changes. It ran at its own doses, on flat faces, and is fitted to no case, but wasn't built blind to any. Growth counted, self-limited or not, at any temperature that the paper tried, unless one foreign solid stayed favoured. The figures are rev-vdW-DF2's. Its new cases are too few for a pass. Of 6 processes that grew the metal, it grew it in 3, but all of those are just old cases with one more dose. In 6 that grew an oxide or a nitride, it grew no metal, but nothing else either. For 7 precursors, its temperatures of decomposition were a mean 219 K from the published ones (42% of the absolute temperature; +162 K with its sign), or 120 K (23%; +40 K) if their carbon can become graphite, against 85 K for guessing their median. Many of the published ones are only upper bounds, and one is disputed. On the old cases, which are no test of the changes, it grew the metal in 19 of the 24 that did (RPBE in 4, and rev-vdW-DF2 in 2 if every adsorbate crowds every other), and wrongly in 3 of the 11 that didn't. It was off by 78 K (16%; +58 K) in 18 lowest reported temperatures of growth, against 47 K for guessing, and by 267 K (50%; +255 K) in 8 of decomposition, or 126 K (24%; +37 K) with graphite, against 86 K. Temperatures outside 50 to 650 °C count as those ends, and without graphite 9 of the 15 precursors didn't decompose below 650 °C. Most of the processes that grew the metal burn the ligands of Ru, Rh or Ir, and none confirms the model's growth from a chloride, or of a silicide or an aluminide. The model also missed our pass mark on published processes for Co, Cu, Ni, Pt, W and four nitrides, with no silicide or aluminide among them. They were listed beforehand, but the model was then changed after runs on closely related cycles, and a few weren't calculated. In rev-vdW-DF2 it grew the metal in 13 of 15 that did (7 if every adsorbate crowds every other, and 4 in RPBE), though two of those were only a Cu precursor's own decomposition. The count stayed at 13 until more of nitrogen's steps were added, which made it 14, but that came after these results had been seen, so the gain is no test. It grew the metal in just 2 of 12 more that had been set aside as poorer tests. It grew a conducting nitride in 2 of 10 that did, and only from 450 °C. Of 28 that gave an oxide, another nitride or nothing, it wrongly grew the conductor in 11 (4 with that crowding), and nothing in 14. With O₂ or O₃ as the only co-reactant, all 12 processes of Co, Cu, Ni and W really gave oxides, but it gave the metal in 7. It was off by a mean 122 K (23% of the absolute temperature; +89 K with its sign) in 11 lowest reported temperatures of growth, most of all on the nitrides, against 79 K for guessing their median. In 11 temperatures of decomposition, many only bounds and none on Cu or Ni, it was off by 264 K (51%; +264 K), or 135 K (26%; +84 K) with graphite, against 66 K. Those figures count as 650 °C the 2 that didn't grow below that, and the 7 that didn't decompose (1 with graphite)."], "members": [{"member": "Mo(110)", "note": "With O2 or O3 alone, all 12 checked published processes of Co, Cu, Ni and W gave oxides, which can't grow in these cycles, so the growth of metallic Mo is probably false. The precursor's carbon has no sink in the model's main runs, so any that stays shuts the face, and limits the growth by assumption. A lack of deposition by the precursor alone, or a window's upper end, is therefore no sign that it's stable. In the other limit, if its carbon can also become graphite with no barrier, which may be too easy, the precursor alone first goes on depositing at 550 °C in rev-vdW-DF2. Only bare C atoms and chains become graphite, so any other fragments can jam the face, and delay that by over 100 K. Near or below the simulated amounts of O*, DFT's layers rebuild the face or react, so their saturation is unsure, and a real face may go on reacting.", "rev-vdW-DF2": 0.0, "r²SCAN+rVV10": 0.0, "optB88-vdW": 0.0, "RPBE": 0.0}, {"member": "Mo(111)", "note": "With O2 or O3 alone, all 12 checked published processes of Co, Cu, Ni and W gave oxides, which can't grow in these cycles, so the growth of metallic Mo is probably false. The precursor's carbon has no sink in the model's main runs, so any that stays shuts the face, and limits the growth by assumption. A lack of deposition by the precursor alone, or a window's upper end, is therefore no sign that it's stable. In the other limit, if its carbon can also become graphite with no barrier, which may be too easy, the precursor alone first goes on depositing at 225 °C in rev-vdW-DF2. Only bare C atoms and chains become graphite, so any other fragments can jam the face, and delay that by over 100 K. MoO3 leaves as fast as its vapour pressure in the model allows at 625 to 650 °C in rev-vdW-DF2; 350 °C in RPBE. That rate is an upper bound, and the pressure can be several powers of ten off, so any etching, onset or end of growth there is unsure. Up to 400 °C the film is etched as MoO3 in only some functionals (350 °C in RPBE), so that may be their error. At 350 °C that gas's vapour pressure is about 1e-16 Pa in rev-vdW-DF2, 1e-20 Pa in r²SCAN+rVV10, 1e-17 Pa in optB88-vdW and 1e-5 Pa in RPBE. Near or below the simulated amounts of O*, DFT's layers rebuild the face or react, so their saturation is unsure, and a real face may go on reacting.", "rev-vdW-DF2": 0.0, "r²SCAN+rVV10": 0.0, "optB88-vdW": 0.0, "RPBE": 0.0}, {"member": "Mo(321)", "note": "With shared crowding, 0 K. The precursor's own deposition leaves 0 K of rev-vdW-DF2's window if its carbon can also become graphite with no barrier. At 400 °C rev-vdW-DF2 favours solid MoC after Mo((CH3)3CN)2(N(CH3)2)2, by 0.27 eV an atom; and MoO2 after O3, by 1.66 eV an atom. The model keeps such atoms on top, for another dose to remove, so a real film may be less pure, or that solid. With O2 or O3 alone, all 12 checked published processes of Co, Cu, Ni and W gave oxides, which can't grow in these cycles, so the growth of metallic Mo is probably false. In the model all sites are alike, and each fragment and top has the best place that was found, so on this face every site can act as the step's edge, and the terraces have no paths of their own. The precursor's carbon has no sink in the model's main runs, so any that stays shuts the face, and limits the growth by assumption. A lack of deposition by the precursor alone, or a window's upper end, is therefore no sign that it's stable. In the other limit, if its carbon can also become graphite with no barrier, which may be too easy, the precursor alone first goes on depositing at 325 °C in rev-vdW-DF2. Only bare C atoms and chains become graphite, so any other fragments can jam the face, and delay that by over 100 K. Near or below the simulated amounts of C* and O*, DFT's layers rebuild the face or react, so their saturation is unsure, and a real face may go on reacting.", "rev-vdW-DF2": 50.0, "r²SCAN+rVV10": 25.0, "optB88-vdW": 50.0, "RPBE": 0.0}], "agreement": {"margin": 25.0, "all methods but RPBE": {"on_each_member's_sign": {"agree": 0, "disagree": 0, "too_close_to_tell": 3}, "on_each_pair's_order": {"agree": 0, "disagree": 0, "too_close_to_tell": 3}}, "all methods": {"on_each_member's_sign": {"agree": 0, "disagree": 0, "too_close_to_tell": 3}, "on_each_pair's_order": {"agree": 0, "disagree": 0, "too_close_to_tell": 3}}, "r²SCAN+rVV10 against rev-vdW-DF2": {"on_each_member's_sign": {"agree": 0, "disagree": 0, "too_close_to_tell": 3}, "on_each_pair's_order": {"agree": 0, "disagree": 0, "too_close_to_tell": 3}, "mean_difference": -8.33, "mean_absolute_difference_as_percent_of_the_mean_size": null, "mean_absolute_difference_in_changes_between_members_as_percent_of_their_mean_size": 50.0}, "optB88-vdW against rev-vdW-DF2": {"on_each_member's_sign": {"agree": 1, "disagree": 0, "too_close_to_tell": 2}, "on_each_pair's_order": {"agree": 2, "disagree": 0, "too_close_to_tell": 1}, "mean_difference": 0.0, "mean_absolute_difference_as_percent_of_the_mean_size": null, "mean_absolute_difference_in_changes_between_members_as_percent_of_their_mean_size": 0.0}, "RPBE against rev-vdW-DF2": {"on_each_member's_sign": {"agree": 0, "disagree": 0, "too_close_to_tell": 3}, "on_each_pair's_order": {"agree": 0, "disagree": 0, "too_close_to_tell": 3}, "mean_difference": -16.7, "mean_absolute_difference_as_percent_of_the_mean_size": null, "mean_absolute_difference_in_changes_between_members_as_percent_of_their_mean_size": 100.0}}}]}